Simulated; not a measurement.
{"property": "nucleation of a metal on a surface: a small cluster, flat against heaped", "metal": "Pt", "atoms": 5, "substrate": "Cu(100)", "series": ["Pt clusters on Cu(100), by the number of atoms", "Clusters of 5 atoms on Cu(100), by the metal", "Clusters of 5 Pt atoms, by the substrate"], "slab": "The slab was cut from the bulk crystal, and its lowest 32 atoms are held. Its cell has 80 atoms.", "method": "Plane-wave PAW DFT, with a dipole correction, a 3×3 k-mesh and 0.15 eV of Gaussian smearing, from which the energies are extrapolated to none. r²SCAN+rVV10 (cutoff 570 eV) chose the structures. RPBE (420 eV) and PBEsol (420 eV) relaxed those again wherever they give a value, with no wider search. Each of these has its own lattice constant. In the DFT code each final energy had a search for lower electronic states with collinear spins, which doesn't try every magnetic order. There is no spin–orbit, zero-point or thermal term, and no vibrations were calculated. The free atom is in each method's lowest state, which needn't be the real atom's.", "search": "The learned potentials PET-MAD-S v1.6.0 and PET-OMat-S v1.0.0 (with D3) relaxed 260 random, grown and altered starts, and any that split or came within 4.3 Å of its periodic image was dropped. r²SCAN+rVV10 at 450 eV on a 2×2 k-mesh shifted off Γ began to relax 16 of their low structures, and went on with 6, of which 3 had the full settings. A potential also chose some of the relaxations' steps, but every structure here ends on DFT's own forces (at most 0.06 eV/Å, or 0.08 in the other relaxed methods).", "definitions": "A cluster is heaped if an atom sits on top of others, or stands over 1.2 Å above one and clearly further from the slab, so an upright one counts. Any other is called flat, and can be tilted, puckered or even three-dimensional. Either may be a saddle. One under which a bond of the slab has parted counts apart, as reacted. Reactions, alloying and defects weren't searched for. But for their difference, the energies are of the lower of flat and heaped, and a positive binding is a gain.", "known_errors": "This method missed our own marks against measurements. In r²SCAN+rVV10, dimers' binding on metals had a median error of 47% (0.09 eV; always guessing the measured median gives 34%), too strong in 6 of 14, with the right sign in 10 of 11 changes over 0.1 eV. Lone atoms' binding, nearly all on metals, had a median error of 26% (0.53 eV; always guessing the measured median gives 15%), too strong in 21 of 26, with the right sign in 48 of 62 changes over 0.1 eV. Whether the flat cluster of six is the lower gave the observed wetting in 50 of 59 pairs, and wrongly said 'wets' in 9 and 'does not wet' in 0, while guessing that metals alone are wetted gets 50. No nitride, silica or passivated face was among these. A search of twice the effort from another seed, on 25 random pairs of this sort, ended over 0.1 eV lower for 8 of 129 structures and as much higher for 1 (by at most 1.2 eV, or 11% of that one's binding against free atoms). It found 6 forms that the first hadn't, and missed 3. With a denser mesh (and a metal one layer thicker) or a wider sheet, the binding per atom of 12 clusters of four against free atoms moved by at most 0.09 eV (2%). Heaped less flat moved by at most 0.11 eV (10% of its mean size), but for one case whose new search missed the lowest heap, by 2.0 eV.", "doubts": ["Some of these results are doubtful; see the notes after them."], "energies_eV": {"heaped less flat, for the whole cluster (positive if flat is lower)": {"r²SCAN+rVV10": 1.59, "RPBE": 1.21, "PBEsol": 1.43}, "binding per atom, against lone adatoms": {"r²SCAN+rVV10": 0.37, "RPBE": 0.26, "PBEsol": 0.41}, "binding of the last atom, against a lone adatom": {"r²SCAN+rVV10": 0.72, "RPBE": 0.56, "PBEsol": 0.74}, "energy per atom over the bulk metal": {"r²SCAN+rVV10": 0.33, "RPBE": 0.18, "PBEsol": 0.42}, "binding per atom, against free atoms": {"r²SCAN+rVV10": 5.78, "RPBE": 4.65, "PBEsol": 5.99}, "binding against two clusters, of 3 and 2 atoms": {"r²SCAN+rVV10": 0.67, "RPBE": 0.48, "PBEsol": 0.67}}, "agreement_on_the_sign": {"heaped less flat, for the whole cluster (positive if flat is lower)": "all 3 methods agree", "binding per atom, against lone adatoms": "all 3 methods agree"}, "structures_in_r²SCAN+rVV10": {"surface_cell_ang": [[10.07, 0.0], [0.0, 10.07]], "flat": {"shape": "planar", "raised_atoms": 0, "distances_between_neighbours_ang": [2.56, 2.56, 2.56, 2.56], "each_atom's_nearest_in_the_slab_ang": ["Cu 2.51, Cu 2.57, Cu 2.57, Cu 2.63", "Cu 2.49, Cu 2.50, Cu 2.51, Cu 2.51", "Cu 2.46, Cu 2.46, Cu 2.54, Cu 2.54", "Cu 2.46, Cu 2.46, Cu 2.54, Cu 2.54", "Cu 2.49, Cu 2.50, Cu 2.51, Cu 2.51"], "heights_over_the_clean_slab's_highest_atom_but_H_ang": [1.86, 1.73, 1.76, 1.76, 1.73], "largest_move_of_a_slab_atom_but_H_ang": 0.13, "bader_charge_e": -1.94, "atoms'_Hirshfeld_moments_muB": [0.0, 0.0, 0.0, 0.0, 0.0], "moment_of_the_cell_muB": 0.0, "work_function_eV": 5.11, "binding_within_the_cluster_lifted_off_and_frozen_eV": 11.54, "binding_of_that_frozen_cluster_to_the_slab_eV": 17.35, "distance_to_its_periodic_image_ang": 5.0, "atoms_from_its_middle_ang": ["Pt 1.54 1.54 0.10", "Pt -1.02 1.54 -0.04", "Pt 1.53 -3.58 -0.01", "Pt -3.58 1.53 -0.01", "Pt 1.54 -1.02 -0.04"], "nearest_slab_atoms_ang": ["Cu 0.22 -4.77 -1.73", "Cu -4.77 0.22 -1.73", "Cu -4.81 2.83 -1.71", "Cu 2.83 -4.81 -1.71", "Cu 2.90 -2.28 -1.71", "Cu -2.28 2.90 -1.71", "Cu 2.86 0.28 -1.71", "Cu 0.28 2.86 -1.71", "Cu -2.29 0.18 -1.72", "Cu 0.17 -2.29 -1.72", "Cu 2.79 2.79 -1.68", "Cu 0.23 0.23 -1.78"]}, "heaped": {"shape": "three-dimensional", "raised_atoms": 1, "distances_between_neighbours_ang": [2.54, 2.55, 2.57, 2.57, 2.63, 2.68], "each_atom's_nearest_in_the_slab_ang": ["Cu 2.50, Cu 2.50, Cu 2.55, Cu 2.55", "Cu 2.45, Cu 2.45, Cu 2.53, Cu 2.54", "Cu 2.45, Cu 2.50, Cu 2.52, Cu 2.58", "Cu 2.43, Cu 2.44, Cu 2.51, Cu 2.51", "Cu 3.48"], "heights_over_the_clean_slab's_highest_atom_but_H_ang": [1.77, 1.74, 1.73, 1.68, 3.48], "largest_move_of_a_slab_atom_but_H_ang": 0.14, "bader_charge_e": -1.53, "atoms'_Hirshfeld_moments_muB": [0.0, 0.0, 0.0, 0.0, 0.0], "moment_of_the_cell_muB": 0.0, "work_function_eV": 4.94, "binding_within_the_cluster_lifted_off_and_frozen_eV": 13.52, "binding_of_that_frozen_cluster_to_the_slab_eV": 13.78, "distance_to_its_periodic_image_ang": 4.9, "atoms_from_its_middle_ang": ["Pt -0.78 0.81 -0.31", "Pt -0.80 3.35 -0.34", "Pt -0.82 -1.82 -0.35", "Pt 1.86 -1.80 -0.40", "Pt 0.54 -0.53 1.40"], "nearest_slab_atoms_ang": ["Cu 3.08 -0.49 -2.05", "Cu 3.09 -3.12 -2.04", "Cu -2.08 -3.08 -2.04", "Cu 0.53 4.50 -2.05", "Cu -2.09 4.54 -2.05", "Cu -2.15 -0.51 -2.02", "Cu 0.56 2.03 -2.03", "Cu -2.15 2.03 -2.02", "Cu 0.50 -3.15 -2.03", "Cu 0.54 -0.48 -2.08", "Cu 1.76 -1.80 -3.79"]}}, "lone_adatom": {"binding_against_the_free_atom_eV": {"r²SCAN+rVV10": 5.41, "RPBE": 4.39, "PBEsol": 5.59}, "in_r²SCAN+rVV10": {"each_atom's_nearest_in_the_slab_ang": ["Cu 2.44, Cu 2.44, Cu 2.44, Cu 2.44"], "heights_over_the_clean_slab's_highest_atom_but_H_ang": [1.64], "largest_move_of_a_slab_atom_but_H_ang": 0.09, "bader_charge_e": -0.56, "atoms'_Hirshfeld_moments_muB": [0.0], "moment_of_the_cell_muB": 0.0, "work_function_eV": 4.65}}, "free_atom's_unpaired_electrons": {"r²SCAN+rVV10": 2.0, "RPBE": 2.0, "PBEsol": 2.0}, "bulk_metal_cohesive_energy_eV": {"r²SCAN+rVV10": 6.11, "RPBE": 4.83, "PBEsol": 6.41}, "clean_slab_in_r²SCAN+rVV10": {"work_function_eV": 4.6}, "other_runs": "Those of the lone adatom, the clean slab and the other references are in this pair's record of two atoms, and each smaller cluster's in its own.", "notes_on_the_results": {"doubts": ["With 4 and 5 Pt a learned potential gave a lower structure that came too near its periodic image, such as an endless chain, so a larger cell may hold a lower and longer shape.", "The program questioned the state or energy of the free atom in PBEsol (fractionally_occupied_shell)."]}, "run_times": ["search for a cluster's structures on the learned potential PET-MAD-S v1.6.0 (85 atoms): 680 s on 8 vCPUs (AMD EPYC).", "search for a cluster's structures on the learned potential PET-OMat-S v1.0.0 (85 atoms): 229 s on 8 vCPUs (Intel Xeon).", "r²SCAN+rVV10 points of a first look at a cluster (first steps chosen on PET-MAD-S v1.6.0, corrected to them), in the DFT code, 8 runs (85 atoms): 97 to 224 s each on 8 vCPUs (AMD EPYC, AMD EPYC 9755, Intel Xeon).", "r²SCAN+rVV10 points of a first look at a cluster (first steps chosen on PET-OMat-S v1.0.0, corrected to them), in the DFT code, 8 runs (85 atoms): 108 to 270 s each on 8 vCPUs (AMD EPYC, Intel Xeon).", "r²SCAN+rVV10 points that relax a cluster (first steps chosen on PET-OMat-S v1.0.0, corrected to them), in the DFT code (85 atoms): 522 s on 8 vCPUs (AMD EPYC).", "r²SCAN+rVV10 points that relax a cluster, with the search for lower states (first steps chosen on PET-MAD-S v1.6.0, corrected to them), in the DFT code, 3 runs (85 atoms): 1,172 to 2,643 s each on 16 vCPUs (AMD EPYC, Intel Xeon).", "RPBE points that relax a cluster, with the search for lower states (first steps chosen on PET-MAD-S v1.6.0, corrected to them), in the DFT code, 2 runs (85 atoms): 650 to 671 s each on 16 vCPUs (AMD EPYC, AMD EPYC 9755).", "PBEsol points that relax a cluster, with the search for lower states (first steps chosen on PET-MAD-S v1.6.0, corrected to them), in the DFT code, 2 runs (85 atoms): 310 to 616 s each on 16 vCPUs (Intel Xeon, Intel Xeon 6975P-C).", "r²SCAN+rVV10 single points of a cluster lifted off its slab, with the search for lower states, in the DFT code, 2 runs (5 atoms): 493 to 779 s each on 8 vCPUs (AMD EPYC 9755)."]}